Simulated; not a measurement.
{"formula": "Ra2GdTaO6", "space_group": "Fm-3m", "property": "refractive index and optical absorption", "method": {"name": "r²SCAN by independent particles, moved to HSE06's gap, without excitons, local fields, phonons or spin–orbit coupling", "program": "dft", "known_error": "We have no test on magnets, and in our tests on 54 other crystals with direct gaps over 1.2 eV, it missed the refractive index measured below the gap by 3% on average."}, "notes": ["In a magnet one shift for all transitions is crude, and those within an ion's own shell, which colour many such crystals, are missing. r²SCAN misplaces the f levels of Gd, so the transitions from or to them are unreliable.", "Spin–orbit coupling, which is left out, narrows the band gap by an estimated 0.13 eV, and may move the onsets by as much.", "The onsets share the error of HSE06's gap. In our tests on 35 oxides of early transition metals to which it gave over 4 eV, HSE06's gap was always wider than the measured one, mostly an edge of absorption, by 1.0 eV on average.", "The remaining notes are on the crystal's structure and ground state.", "Nearly all the compounds of Ra from which the hull is built are copies of like elements' compounds, so a missing competing phase is likelier than usual.", "In a wide-gap oxide of Ti, V, Nb, Ta, Mo or W, the gap in r²SCAN is typically 0 to 15% below the measured edge of absorption, by our tests.", "With spin–orbit coupling a gap in r²SCAN is usually too narrow, so it needn't be nearer the real one than the gap without.", "r²SCAN can choose the wrong magnetic order, or give one to a crystal that really has none."], "caution": "The crystal's structure or ground state is in some doubt; see the notes after the results.", "values": {"refractive_index_at_long_wavelengths": 2.03, "electronic_permittivity": 4.14, "refractive_index_at_589_nm": 2.07, "abbe_number": 38, "onset_of_direct_absorption_at_1_per_μm_eV": 4.97, "onset_above_band_gap_eV": 0.02, "onset_of_direct_absorption_at_10_per_μm_eV": 5.61, "direct_absorption_at_589_nm_per_μm": 0, "efficiency_of_an_ideal_solar_cell_0.5_μm_thick_by_direct_absorption_percent": 0.0}, "structure": {"cell": {"a": 8.595}, "sites": [["Ra", "8c", 0.25, 0.25, 0.25], ["Gd", "4a", 0, 0, 0], ["Ta", "4b", 0.5, 0.5, 0.5], ["O", "24e", 0.2669, 0, 0]], "relaxed_in": "r²SCAN", "starting_structure": "a guess, made by putting other elements into another crystal's structure, with its cell estimated from like compounds, by learned potentials and a fit to DFT's volumes"}, "ground_state": {"method": "r²SCAN", "program": "dft", "energy_above_hull_meV_per_atom": 0, "magnetic_order": "ferromagnetic", "kind_of_order_is_decided_in_this_method": false}, "notes_on_the_results": {"notes": ["Every transition is moved up by 1.08 eV, which makes the least direct gap 4.95 eV, as in HSE06. That is also its band gap.", "The transition across r²SCAN's least direct gap, at Γ, is weak: its Kane energy 2|p|²/m is 0.78 eV, as a mean over polarisations. Several states lie at each end, and the Kane energy is summed over those at one end. The first transition at that point whose mean Kane energy is 1 eV or more lies 0.61 eV higher.", "Up to 12 eV, the mean ε₂, smoothed by 0.1 eV, has peaks of 5.6 at 6.7 eV, 4.2 at 8.2 eV and 4.7 at 9.8 eV.", "The remaining notes are on the crystal's structure and ground state.", "The crystal's relaxation began in space group C2/m with 10 atoms in the primitive cell, and ended within 0.03 Å of the higher symmetry of space group Fm-3m.", "The magnetic order is undecided, since the lowest states are too close to rank with confidence.", "The gap depends on the order: in r²SCAN and on the same k-points, another state, with opposed spins and no net moment, has a gap that is 0.09 eV wider."]}, "run_times": {"this_property": ["HSE06 single point with band energies (10 atoms, 3×3×3 k-mesh, bands at 4 k-points, spin-polarised): 35 s on 16 vCPUs (Intel Xeon).", "r²SCAN single point with independent-particle optics, 2 runs (10 atoms, 6×6×6 k-mesh, spin-polarised): 76 s (1 k-point for the optics, 46 empty bands) and 11 min (61 empty bands, k·p interpolation between the k-points) on 4 vCPUs (Intel Xeon).", "Together these used 57 vCPU-minutes."]}}